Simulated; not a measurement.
{"material": "P-3m1 ZrTe₂(0001) on P6₃/mmc MoS₂(0001)", "family": "metals on semiconductors and insulators", "design": {"substrate": "MoS2", "film": "ZrTe2", "fit": 1}, "method": "One abrupt interface between two stoichiometric slabs in vacuum, at 0 K, with the film strained to the substrate. Each crystal was relaxed beforehand in r²SCAN+rVV10 in VASP. The learned potential PET-MAD ranked its faces and endings, and with D3 chose the arrangement, and but for a ferromagnet set the film's thinning and inner displacements and each slab's far face, which DFT holds as they are. r²SCAN+rVV10 in our DFT code (PAW, 480 eV, dipole correction) relaxed up to 6 Å on each side of the interface, and the same atoms of each slab alone, for up to three pairs of endings. The values are those of the pair with the highest work of separation less what its two cuts cost in the potential. Band edges are those of the unstrained bulk crystals in HSE06, plus any spin–orbit shift from r²SCAN in VASP, lined up by the atoms' potentials in each slab's middle, and followed to the interface along any field there.", "check_against_measurements": {"summary": "The barriers were compared with published measurements on 249 pairs, whatever face was measured and with a pair's two barriers related by its measured gap, and were 0.45 eV off for electrons and 0.53 for holes (root mean square), with the largest misses on wide gaps. Their differences between two substrates under one metal beat predicting none, though for electrons only narrowly without the gaps of over 5 eV, but those between two metals on one substrate didn't: they were 0.44 eV off against 0.38, though 70% of those measured at 0.2 eV or more had the right sign. The works were compared with those of 62 pairs, mostly from liquid drops on ceramics or glass and then raised by 28% (the median by which the solid metals' calculated surface energies exceed their liquids' measured surface tensions), and were 0.76 J/m² too high on average, most of all on nitrides, SiC and diamond, and their differences were worse than predicting none (1.04 against 0.54 J/m²). The dipole is unchecked. Where two metals' barriers were calculated to differ by 0.65 eV or more, the measured difference was typically a third of that, so a ranking of metals is the calculation's, and may not hold in real contacts. The 25 electron barriers that were calculated at 0.6 eV or less, with 1.5 eV or more for holes, were 0.5 eV too low on average. About a fifth of the library was added after this comparison: most of its magnets, ordered alloys and semimetals, every crystal of over 24 atoms, and those with Pr, Nd or a noble gas. Eleven electron barriers with those metals, seven of them Cr's, were then 0.77 eV off, or 0.43 without Cr on BN, which was 2.2 eV too low. Three more were stopped unfinished.", "properties": {"electron barrier": {"bar": "missed, with an error in a change of substrate of 0.63 eV, against a bar of 0.40 and 1.31 for predicting no change", "least_change_taken_as_resolved": "0.65 eV"}, "hole barrier": {"bar": "missed, with an error in a change of substrate of 0.80 eV, against a bar of 0.40 and 1.71 for predicting no change", "least_change_taken_as_resolved": "0.8 eV"}}, "failed": {"a barrier's change between two metals on one substrate": "an error of 0.44 eV, against a bar of 0.40 and 0.38 for predicting no change", "work of separation": "an error in a change of 1.04 J/m², against a bar of 0.45 and 0.54 for predicting no change"}}, "known_limit": "Against measurements of liquid metals on crystals with a gap, this method's works of separation did worse than predicting no change. They are those of ideal, clean faces, and can be many times the measured ones, above all on diamond, SiC and nitrides.", "warnings": ["Nothing tests whether the two crystals would react, or whether this interface could be grown. Other faces, endings or oxygen contents can give very different values."], "substrate": {"formula": "MoS2", "space_group": "P6_3/mmc", "lattice_lengths_A": [3.175, 3.175, 12.402], "face": "(0001)", "cells_in_the_ending": 1, "outer_planes_before_relaxing": "S, Mo at 1.6 Å", "hse06_gap_eV": 1.45, "spin_orbit_coupling_included": true, "bare_ionisation_energy_eV": 5.73, "bare_electron_affinity_eV": 4.29}, "film": {"formula": "ZrTe2", "space_group": "P-3m1", "lattice_lengths_A": [3.989, 3.989, 6.779], "face": "(0001)", "cells_in_the_ending": 1, "outer_planes_before_relaxing": "Te, Zr at 1.8 Å", "bare_work_function_eV": 5.15}, "fit": "7 cells of ZrTe₂(0001) on 12 of MoS₂(0001), with [5-4-10] along [1-100], in 104.7 Å² and 186 atoms; the film is strained by +4.2% and +4.2% in the plane and −3.7% along its normal", "values": {"electron_barrier_eV": 0.87, "hole_barrier_eV": 0.57, "work_of_separation_J_per_m2": 0.27, "shortest_distance_across_A": 3.54, "interface_dipole_eV": -0.01}, "standard_errors": {}, "definitions": {"electron_barrier_eV": "The substrate's conduction edge less the Fermi level.", "hole_barrier_eV": "The Fermi level less the substrate's valence edge.", "work_of_separation_J_per_m2": "The energy to part the interface into two relaxed slabs, with the film still strained.", "shortest_distance_across_A": "The shortest distance between an atom of the substrate and one of the film.", "interface_dipole_eV": "How far joining raises the film's levels against the substrate's, from where a common vacuum level puts them."}, "search": ["the learned potential PET-MAD, with D3's dispersion, relaxed 32 placings, and has a work of separation of 0.30 J/m² for this one", "MoS₂ ends, before relaxing and in one cell of its face, in S, Mo at 1.6 Å", "ZrTe₂ ends, before relaxing and in one cell of its face, in Te, Zr at 1.8 Å"], "other_endings": [], "bonding": "shortest distance across 3.54 Å (Te–S, the film's atom first); contacts within 1.17 times their covalent radii and 0.7 Å of both atoms' shortest: none", "structure": {"cell_A": [[0.0, 10.998, 0.0], [-9.524, -5.499, 0.0], [0.0, 0.0, 48.0]], "symbols": "S Mo S S Mo S S Mo S S Mo S S Mo S S Mo S S Mo S S Mo S S Mo S S Mo S S Mo S S Mo S S Mo S S Mo S S Mo S S Mo S S Mo S S Mo S S Mo S S Mo S S Mo S S Mo S S Mo S S Mo S S Mo S S Mo S S Mo S S Mo S S Mo S S Mo S S Mo S S Mo S S Mo S S Mo S S Mo S S Mo S S Mo S S Mo S S Mo S S Mo S S Mo S S Mo S S Mo S S Mo S S Mo S S Mo S S Mo S S Mo S Te Zr Te Te Zr Te Te Zr Te Te Zr Te Te Zr Te Te Zr Te Te Zr Te Te Zr Te Te Zr Te Te Zr Te Te Zr Te Te Zr Te Te Zr Te Te Zr Te", "substrate_atoms": 144, "positions_from_the_learned_potential_A": [[-6.35, -1.83, 6.54], [-7.94, -0.92, 8.1], [-6.35, -1.83, 9.65], [-7.94, -0.92, 12.7], [-6.35, -1.83, 14.26], [-7.94, -0.92, 15.81], [-6.35, -1.83, 18.9], [-7.94, -0.92, 20.46], [-6.35, -1.83, 22.02], [-7.93, -0.92, 25.06], [-6.35, -1.84, 26.62], [-7.94, -0.92, 28.18], [-3.18, -1.83, 6.54], [-4.76, -0.92, 8.1], [-3.18, -1.83, 9.65], [-4.76, -0.92, 12.7], [-3.17, -1.83, 14.26], [-4.76, -0.92, 15.81], [-3.17, -1.83, 18.9], [-4.76, -0.92, 20.46], [-3.17, -1.83, 22.02], [-4.76, -0.92, 25.06], [-3.17, 9.16, 26.61], [-4.75, -0.92, 28.18], [-4.76, 0.92, 6.54], [-6.35, 1.83, 8.1], [-4.76, 0.92, 9.65], [-6.35, 1.83, 12.7], [-4.76, 0.92, 14.26], [-6.35, 1.83, 15.81], [-4.76, 0.92, 18.9], [-6.35, 1.83, 20.46], [-4.76, 0.92, 22.02], [-6.35, 1.83, 25.06], [-4.76, 0.91, 26.62], [-6.35, 1.83, 28.17], [-6.35, 3.67, 6.54], [-7.94, 4.58, 8.1], [-6.35, 3.67, 9.65], [-7.94, 4.58, 12.7], [-6.35, 3.67, 14.26], [-7.94, 4.58, 15.81], [-6.35, 3.67, 18.9], [-7.94, 4.58, 20.46], [-6.35, 3.67, 22.02], [-7.93, 4.58, 25.04], [-6.35, 3.66, 26.61], [-7.95, 4.58, 28.14], [-1.59, 0.92, 6.54], [-3.18, 1.83, 8.1], [-1.59, 0.92, 9.65], [-3.17, 1.83, 12.7], [-1.59, 0.92, 14.26], [-3.17, 1.83, 15.81], [-1.59, 0.92, 18.9], [-3.17, 1.83, 20.46], [-1.59, 0.92, 22.02], [-3.18, 1.84, 25.05], [-1.58, 0.92, 26.59], [-3.16, 1.83, 28.17], [-3.18, 3.67, 6.54], [-4.76, 4.58, 8.1], [-3.18, 3.67, 9.65], [-4.76, 4.58, 12.7], [-3.17, 3.67, 14.26], [-4.76, 4.58, 15.81], [-3.17, 3.67, 18.9], [-4.76, 4.58, 20.46], [-3.17, 3.67, 22.02], [-4.75, 4.58, 25.06], [-3.17, 3.66, 26.62], [-4.77, 4.57, 28.18], [-4.76, 6.42, 6.54], [-6.35, -3.67, 8.1], [-4.76, 6.42, 9.65], [-6.35, 7.33, 12.7], [-4.76, 6.42, 14.26], [-6.35, 7.33, 15.81], [-4.76, 6.42, 18.9], [-6.35, 7.33, 20.46], [-4.76, 6.42, 22.02], [-6.34, 7.33, 25.06], [-4.76, 6.41, 26.62], [-6.35, 7.32, 28.17], [-7.94, -4.58, 6.54], [-0.0, 1.83, 8.1], [-7.94, -4.58, 9.65], [-0.0, 1.83, 12.7], [-7.94, -4.58, 14.26], [-0.0, 1.83, 15.81], [-7.94, -4.58, 18.9], [-0.0, 1.83, 20.46], [-7.94, -4.58, 22.02], [-9.52, -3.66, 25.04], [-7.93, 6.41, 26.59], [-9.51, -3.68, 28.15], [-0.0, 3.67, 6.54], [-1.59, 4.58, 8.1], [-0.0, 3.67, 9.65], [-1.59, 4.58, 12.7], [-0.0, 3.67, 14.26], [-1.59, 4.58, 15.81], [-0.0, 3.67, 18.9], [-1.59, 4.58, 20.46], [-0.0, 3.67, 22.02], [-1.59, 4.58, 25.06], [-9.52, -1.84, 26.61], [-1.58, 4.58, 28.18], [-1.59, 6.42, 6.54], [-3.18, 7.33, 8.1], [-1.59, 6.42, 9.65], [-3.17, 7.33, 12.7], [-1.59, 6.42, 14.26], [-3.17, 7.33, 15.81], [-1.59, 6.42, 18.9], [-3.17, 7.33, 20.46], [-1.59, 6.42, 22.02], [-3.17, 7.33, 25.06], [-1.59, 6.41, 26.61], [-3.17, 7.34, 28.17], [-7.94, 0.92, 6.54], [-0.0, 7.33, 8.1], [-7.94, 0.92, 9.65], [-0.0, 7.33, 12.7], [-7.94, 0.92, 14.26], [-0.0, 7.33, 15.81], [-7.94, 0.92, 18.9], [-0.0, 7.33, 20.46], [-7.94, 0.92, 22.02], [-9.52, 1.82, 25.05], [-7.94, 0.91, 26.62], [-0.0, 7.35, 28.16], [-0.0, 9.17, 6.54], [-1.59, -0.92, 8.1], [-0.0, 9.17, 9.65], [-1.59, 10.08, 12.7], [-0.0, 9.16, 14.26], [-1.59, 10.08, 15.81], [-0.0, 9.16, 18.9], [-1.59, 10.08, 20.46], [-0.0, 9.16, 22.02], [-1.59, -0.92, 25.03], [-9.52, 3.66, 26.58], [-1.58, 10.09, 28.14], [-5.58, 6.45, 41.46], [-7.83, -3.76, 39.77], [-7.39, 4.89, 38.09], [-5.58, 6.45, 34.96], [-7.85, -3.76, 33.27], [-7.38, 4.89, 31.61], [-1.49, 7.24, 41.46], [-3.75, 8.02, 39.77], [-3.31, 5.67, 38.09], [-1.49, 7.24, 34.96], [-3.77, 8.01, 33.28], [-3.31, 5.67, 31.6], [-2.86, 3.31, 41.46], [-5.11, 4.1, 39.77], [-4.67, 1.74, 38.09], [-2.85, 3.31, 34.96], [-5.12, 4.08, 33.28], [-4.67, 1.74, 31.59], [-6.94, 2.52, 41.46], [-9.19, 3.31, 39.77], [-8.75, 0.96, 38.09], [-6.94, 2.53, 34.96], [-9.2, 3.31, 33.26], [-8.74, 0.95, 31.6], [-8.3, -1.4, 41.46], [-1.03, 4.88, 39.77], [-0.59, 2.53, 38.09], [-8.3, -1.4, 34.96], [-1.04, 4.89, 33.28], [-0.6, 2.54, 31.6], [-0.13, 0.17, 41.46], [-2.39, 0.95, 39.77], [-1.95, 9.6, 38.09], [-0.14, 0.17, 34.96], [-2.4, 0.95, 33.27], [-1.96, 9.58, 31.61], [-4.22, -0.62, 41.46], [-6.47, 0.17, 39.77], [-6.03, -2.18, 38.09], [-4.22, -0.61, 34.96], [-6.48, 0.16, 33.28], [-6.03, -2.18, 31.6]], "relaxed_positions_A": [[-6.35, -1.83, 6.54], [-7.94, -0.92, 8.1], [-6.35, -1.83, 9.65], [-7.94, -0.92, 12.7], [-6.35, -1.83, 14.26], [-7.94, -0.92, 15.81], [-6.35, -1.83, 18.9], [-7.94, -0.92, 20.46], [-6.35, -1.83, 22.02], [-7.93, -0.92, 25.09], [-6.35, -1.84, 26.65], [-7.94, -0.92, 28.21], [-3.18, -1.83, 6.54], [-4.76, -0.92, 8.1], [-3.18, -1.83, 9.65], [-4.76, -0.92, 12.7], [-3.17, -1.83, 14.26], [-4.76, -0.92, 15.81], [-3.17, -1.83, 18.9], [-4.76, -0.92, 20.46], [-3.17, -1.83, 22.02], [-4.77, -0.92, 25.09], [-3.18, 9.16, 26.63], [-4.75, -0.92, 28.2], [-4.76, 0.92, 6.54], [-6.35, 1.83, 8.1], [-4.76, 0.92, 9.65], [-6.35, 1.83, 12.7], [-4.76, 0.92, 14.26], [-6.35, 1.83, 15.81], [-4.76, 0.92, 18.9], [-6.35, 1.83, 20.46], [-4.76, 0.92, 22.02], [-6.35, 1.82, 25.09], [-4.76, 0.92, 26.65], [-6.36, 1.83, 28.2], [-6.35, 3.67, 6.54], [-7.94, 4.58, 8.1], [-6.35, 3.67, 9.65], [-7.94, 4.58, 12.7], [-6.35, 3.67, 14.26], [-7.94, 4.58, 15.81], [-6.35, 3.67, 18.9], [-7.94, 4.58, 20.46], [-6.35, 3.67, 22.02], [-7.93, 4.58, 25.06], [-6.35, 3.66, 26.63], [-7.95, 4.58, 28.16], [-1.59, 0.92, 6.54], [-3.18, 1.83, 8.1], [-1.59, 0.92, 9.65], [-3.17, 1.83, 12.7], [-1.59, 0.92, 14.26], [-3.17, 1.83, 15.81], [-1.59, 0.92, 18.9], [-3.17, 1.83, 20.46], [-1.59, 0.92, 22.02], [-3.18, 1.84, 25.08], [-1.58, 0.92, 26.61], [-3.16, 1.83, 28.19], [-3.18, 3.67, 6.54], [-4.76, 4.58, 8.1], [-3.18, 3.67, 9.65], [-4.76, 4.58, 12.7], [-3.17, 3.67, 14.26], [-4.76, 4.58, 15.81], [-3.17, 3.67, 18.9], [-4.76, 4.58, 20.46], [-3.17, 3.67, 22.02], [-4.76, 4.58, 25.09], [-3.17, 3.66, 26.64], [-4.77, 4.57, 28.2], [-4.76, 6.42, 6.54], [-6.35, -3.67, 8.1], [-4.76, 6.42, 9.65], [-6.35, 7.33, 12.7], [-4.76, 6.42, 14.26], [-6.35, 7.33, 15.81], [-4.76, 6.42, 18.9], [-6.35, 7.33, 20.46], [-4.76, 6.42, 22.02], [-6.34, 7.34, 25.08], [-4.76, 6.41, 26.64], [-6.36, 7.32, 28.19], [-7.94, -4.58, 6.54], [-0.0, 1.83, 8.1], [-7.94, -4.58, 9.65], [0.0, 1.83, 12.7], [-7.94, -4.58, 14.26], [0.0, 1.83, 15.81], [-7.94, -4.58, 18.9], [0.0, 1.83, 20.46], [-7.94, -4.58, 22.02], [-9.52, -3.66, 25.07], [-7.93, 6.41, 26.62], [-9.52, -3.68, 28.17], [-0.0, 3.67, 6.54], [-1.59, 4.58, 8.1], [-0.0, 3.67, 9.65], [-1.59, 4.58, 12.7], [0.0, 3.67, 14.26], [-1.59, 4.58, 15.81], [0.0, 3.67, 18.9], [-1.59, 4.58, 20.46], [0.0, 3.67, 22.02], [-1.59, 4.58, 25.09], [-9.52, -1.84, 26.64], [-1.58, 4.58, 28.2], [-1.59, 6.42, 6.54], [-3.18, 7.33, 8.1], [-1.59, 6.42, 9.65], [-3.17, 7.33, 12.7], [-1.59, 6.42, 14.26], [-3.17, 7.33, 15.81], [-1.59, 6.42, 18.9], [-3.17, 7.33, 20.46], [-1.59, 6.42, 22.02], [-3.18, 7.33, 25.08], [-1.59, 6.41, 26.64], [-3.17, 7.34, 28.2], [-7.94, 0.92, 6.54], [-0.0, 7.33, 8.1], [-7.94, 0.92, 9.65], [0.0, 7.33, 12.7], [-7.94, 0.92, 14.26], [0.0, 7.33, 15.81], [-7.94, 0.92, 18.9], [0.0, 7.33, 20.46], [-7.94, 0.92, 22.02], [-9.53, 1.82, 25.07], [-7.94, 0.91, 26.64], [-0.01, 7.34, 28.18], [-0.0, 9.17, 6.54], [-1.59, -0.92, 8.1], [-0.0, 9.17, 9.65], [-1.59, 10.08, 12.7], [0.0, 9.16, 14.26], [-1.59, 10.08, 15.81], [0.0, 9.16, 18.9], [-1.59, 10.08, 20.46], [0.0, 9.16, 22.02], [-1.6, -0.92, 25.06], [-9.53, 3.66, 26.61], [-1.58, 10.09, 28.16], [-5.58, 6.45, 41.53], [-7.83, -3.76, 39.85], [-7.39, 4.88, 38.16], [-5.58, 6.45, 35.02], [-7.85, -3.75, 33.32], [-7.38, 4.89, 31.65], [-1.5, 7.24, 41.53], [-3.75, 8.02, 39.85], [-3.31, 5.67, 38.16], [-1.49, 7.24, 35.01], [-3.78, 8.01, 33.33], [-3.31, 5.66, 31.63], [-2.86, 3.31, 41.53], [-5.11, 4.1, 39.85], [-4.67, 1.74, 38.16], [-2.85, 3.31, 35.02], [-5.12, 4.09, 33.33], [-4.67, 1.74, 31.63], [-6.94, 2.52, 41.53], [-9.2, 3.31, 39.85], [-8.75, 0.96, 38.16], [-6.94, 2.52, 35.01], [-9.2, 3.31, 33.31], [-8.74, 0.95, 31.63], [-8.3, -1.41, 41.53], [-1.03, 4.88, 39.85], [-0.59, 2.53, 38.16], [-8.3, -1.4, 35.02], [-1.04, 4.89, 33.33], [-0.6, 2.54, 31.64], [-0.14, 0.17, 41.53], [-2.39, 0.95, 39.85], [-1.95, 9.6, 38.16], [-0.13, 0.17, 35.01], [-2.4, 0.95, 33.32], [-1.96, 9.58, 31.65], [-4.22, -0.62, 41.53], [-6.47, 0.17, 39.85], [-6.03, -2.19, 38.16], [-4.21, -0.62, 35.02], [-6.48, 0.17, 33.33], [-6.04, -2.18, 31.63]], "largest_force_eV_per_A": 0.014}, "run_times": ["structure search with the learned potential PET-MAD and D3 (186 atoms): 234 s on 16 vCPUs (AMD EPYC).", "r²SCAN+rVV10 potentials and edges of a bulk crystal in our DFT code (6 atoms): 5 s on 16 vCPUs (Intel Xeon).", "HSE06 band edges of a bulk crystal in our DFT code (6 atoms): 6 s on 16 vCPUs (AMD EPYC).", "r²SCAN+rVV10 relaxation of a slab in our DFT code, 3 runs (42 to 186 atoms): 18 to 399 s each on 16 vCPUs (AMD EPYC).", "r²SCAN+rVV10 single point of a slab in our DFT code (186 atoms): 227 s on 60 vCPUs (AMD EPYC).", "r²SCAN+rVV10 single point of a slab in our DFT code, 2 runs (42 to 144 atoms): 36 to 162 s each on 16 vCPUs (AMD EPYC)."]}